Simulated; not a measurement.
{"material": "Pm-3m RuAl(100) on Fm-3m Cs₂TeBr₆(100)", "family": "metals on semiconductors and insulators", "design": {"substrate": "Cs2TeBr6", "film": "RuAl", "fit": 1}, "method": "One abrupt interface between two stoichiometric slabs in vacuum, at 0 K, with the film strained to the substrate. Indices are on the axes of each space group's standard setting. Each crystal was relaxed beforehand in r²SCAN+rVV10 in VASP. The learned potential PET-MAD ranked its faces and endings, and with D3 chose the arrangement, and but for magnetic metals and some other magnets set the film's thinning and inner displacements and each slab's far face, which DFT holds as they are. r²SCAN+rVV10 in our DFT code (PAW, 480 eV, dipole correction) relaxed up to 6 Å on each side of the interface, and the same atoms of each slab alone, for up to three pairs of endings. The values are those of the pair with the highest work of separation less the cost of its two cuts, which is the potential's less what the bare slabs gain in DFT. Band edges are those of the unstrained bulk crystals in HSE06, plus any spin–orbit shift from r²SCAN in VASP, lined up by the atoms' potentials in each slab's middle, and followed to the interface along any field there.", "check_against_measurements": {"summary": "The barriers were compared with published measurements on 249 pairs, whatever face was measured and with a pair's two barriers related by its measured gap, and were 0.45 eV off for electrons and 0.53 for holes (root mean square), with the largest misses on wide gaps. Their differences between two substrates under one metal beat predicting none, though for electrons only narrowly without the gaps of over 5 eV, but those between two metals on one substrate didn't: they were 0.44 eV off against 0.38, though 70% of those measured at 0.2 eV or more had the right sign. The works were compared with those of 62 pairs, mostly from liquid drops on ceramics or glass and then raised by 28% (the median by which the solid metals' calculated surface energies exceed their liquids' measured surface tensions), and were 0.76 J/m² too high on average, most of all on nitrides, SiC and diamond, and their differences were worse than predicting none (1.04 against 0.54 J/m²). The dipole is unchecked. Where two metals' barriers were calculated to differ by 0.65 eV or more, the measured difference was typically a third of that, so a ranking of metals is the calculation's, and may not hold in real contacts. The 25 electron barriers that were calculated at 0.6 eV or less, with 1.5 eV or more for holes, were 0.5 eV too low on average. About a fifth of the library was added after this comparison: most of its magnets, ordered alloys and semimetals, every crystal of over 24 atoms, and those with Pr, Nd or a noble gas. Eleven electron barriers with those metals, seven of them Cr's, were then 0.77 eV off, or 0.43 without Cr on BN, which was 2.2 eV too low. Three more were stopped unfinished.", "properties": {"electron barrier": {"bar": "missed, with an error in a change of substrate of 0.63 eV, against a bar of 0.40 and 1.31 for predicting no change", "least_change_taken_as_resolved": "0.65 eV"}, "hole barrier": {"bar": "missed, with an error in a change of substrate of 0.80 eV, against a bar of 0.40 and 1.71 for predicting no change", "least_change_taken_as_resolved": "0.8 eV"}}, "failed": {"a barrier's change between two metals on one substrate": "an error of 0.44 eV, against a bar of 0.40 and 0.38 for predicting no change", "work of separation": "an error in a change of 1.04 J/m², against a bar of 0.45 and 0.54 for predicting no change"}}, "known_limit": "Against measurements of liquid metals on crystals with a gap, this method's works of separation did worse than predicting no change. They are those of ideal, clean faces, and can be many times the measured ones, above all on diamond, SiC and nitrides. Our DFT code often warns that a k-mesh, which is shifted off Γ, lacks the crystal's symmetry. For 107 bulk crystals with that warning, the HSE06 gaps were within 0.1 eV of VASP's. Its effect on the slabs is untested.", "warnings": ["Nothing tests how far the two crystals would react in time, or whether this interface could be grown. Other faces, endings or oxygen contents can give very different values."], "caution": "Some of these results are doubtful; see the notes after them.", "substrate": {"formula": "Cs2TeBr6", "space_group": "Fm-3m", "lattice_lengths_A": [10.878, 10.878, 10.878], "face": "(100)", "cells_in_the_ending": 1, "outer_planes_before_relaxing": "CsBr, TeBr₄ at 2.7 Å (the cut goes through a plane of Cs₂Br₂, and leaves it partly filled, with CsBr)", "on_the_relaxed_bare_face": "each element's outermost atom lies at a depth of 0.0 Å for Br, 0.4 Å for Cs and 2.7 Å for Te", "hse06_gap_eV": 2.44, "r2scan_rvv10_gap_without_spin_orbit_coupling_eV": 2.11, "spin_orbit_coupling_included": true, "bare_ionisation_energy_eV": 5.44, "bare_electron_affinity_eV": 3.01}, "film": {"formula": "RuAl", "space_group": "Pm-3m", "lattice_lengths_A": [2.979, 2.979, 2.979], "face": "(100)", "cells_in_the_ending": 1, "outer_planes_before_relaxing": "Ru, Al at 1.5 Å, Ru at 3.0 Å", "on_the_relaxed_bare_face": "each element's outermost atom lies at a depth of 0.0 Å for Ru and 1.3 Å for Al", "note": "The lattice lengths are the unstrained crystal's, and the bare levels the strained film's.", "bare_work_function_eV": 4.43}, "fit": "13 cells of RuAl(100) on 2 of Cs₂TeBr₆(100), with [02-3] along [001], in 118.3 Å² and 176 atoms; the film is strained by +1.3% and +1.3% in the plane and −0.9% along its normal", "values": {"electron_barrier_eV": 0.78, "hole_barrier_eV": 1.66, "work_of_separation_J_per_m2": 0.55, "shortest_distance_across_A": 2.55, "interface_dipole_eV": 0.64}, "standard_errors": {}, "definitions": {"electron_barrier_eV": "The substrate's conduction edge less the Fermi level.", "hole_barrier_eV": "The Fermi level less the substrate's valence edge.", "work_of_separation_J_per_m2": "The energy to part the interface into two relaxed slabs, with the film still strained.", "shortest_distance_across_A": "The shortest distance between an atom of the substrate and one of the film.", "interface_dipole_eV": "How far joining raises the film's levels against the substrate's, from where a common vacuum level puts them."}, "search": ["the learned potential PET-MAD, with D3's dispersion, relaxed 32 placings of 2 pairs of endings, and has a work of separation of 0.57 J/m² for this one", "Cs₂TeBr₆ ends, before relaxing and in one cell of its face, in CsBr, TeBr₄ at 2.7 Å (the cut goes through a plane of Cs₂Br₂, and leaves it partly filled, with CsBr)", "RuAl ends, before relaxing and in one cell of its face, in Ru, Al at 1.5 Å, Ru at 3.0 Å"], "other_endings": ["in the same DFT with RuAl ending in Al, Ru at 1.5 Å, Al at 3.0 Å, which ranks 0.33 J/m² behind: electron barrier 0.91 eV, hole barrier 1.53 eV, dipole −0.65 eV and work of separation 0.29 J/m², with a bare work function of 3.27 eV for RuAl and Al–Br nearest across (its joined cell's furthest atom, of Br, moved 1.64 Å; less sure, for a rearranged joined cell and the start of a reaction or of mixing)"], "bonding": "shortest distance across 2.55 Å (Ru–Br, the film's atom first); contacts within 1.17 times their covalent radii and 0.7 Å of both atoms' shortest: Ru–Br 3.4 per nm² at 2.55–2.58 Å, Ru–Cs 2.5 per nm² at 3.17–3.79 Å", "structure": {"cell_A": [[7.692, 7.692, 0.0], [-7.692, 7.692, 0.0], [0.0, 0.0, 48.0]], "symbols": "Cs Br Te Br Br Br Br Br Cs Cs Br Te Br Br Br Br Br Cs Cs Br Te Br Br Br Br Br Cs Cs Br Te Br Br Br Br Br Cs Cs Br Te Br Br Br Br Br Cs Cs Br Te Br Br Br Br Br Cs Cs Br Te Br Br Br Br Br Cs Cs Br Te Br Br Br Br Br Cs Al Ru Al Ru Al Ru Al Ru Al Ru Al Ru Al Ru Al Ru Al Ru Al Ru Al Ru Al Ru Al Ru Al Ru Al Ru Al Ru Al Ru Al Ru Al Ru Al Ru Al Ru Al Ru Al Ru Al Ru Al Ru Al Ru Al Ru Al Ru Al Ru Al Ru Al Ru Al Ru Al Ru Al Ru Al Ru Al Ru Al Ru Al Ru Al Ru Al Ru Al Ru Al Ru Al Ru Al Ru Al Ru Al Ru Al Ru Al Ru Al Ru Al Ru Al Ru Al Ru", "substrate_atoms": 72, "positions_from_the_learned_potential_A": [[-3.85, 7.69, 7.26], [3.85, 3.85, 6.82], [-3.84, 11.54, 9.57], [1.93, 5.76, 9.63], [-1.93, 9.61, 9.62], [-5.76, 9.62, 9.63], [-1.92, 13.46, 9.62], [-3.84, 11.54, 12.27], [0.01, 3.84, 12.32], [-3.84, 7.69, 12.37], [0.0, 15.38, 12.36], [0.0, 0.0, 15.08], [-1.92, 9.61, 15.08], [1.92, 5.77, 15.08], [-1.92, 13.46, 15.08], [1.92, 1.92, 15.08], [-7.69, 7.69, 17.79], [-3.85, 7.69, 17.8], [0.0, 3.85, 17.8], [3.85, 3.85, 17.8], [3.85, 3.85, 20.52], [1.93, 5.77, 20.52], [-1.93, 9.62, 20.52], [-5.77, 9.62, 20.52], [-1.93, 13.46, 20.52], [3.84, 3.85, 23.24], [-0.01, 3.86, 23.16], [-3.84, 7.69, 23.2], [0.0, 0.0, 23.27], [7.67, 7.71, 25.9], [-1.94, 9.59, 25.9], [1.88, 5.78, 25.98], [5.74, 5.81, 25.87], [1.9, 1.9, 25.91], [-0.28, 7.72, 29.14], [-0.11, 3.78, 28.21], [3.85, 7.69, 7.26], [-3.85, 3.85, 6.82], [-3.84, 3.85, 9.57], [-5.76, 5.76, 9.63], [5.76, 9.61, 9.62], [1.93, 9.62, 9.63], [-1.92, 5.76, 9.62], [-3.84, 3.85, 12.27], [0.01, 11.53, 12.32], [3.85, 7.69, 12.37], [0.0, 7.69, 12.36], [-0.0, 7.69, 15.08], [-1.92, 1.92, 15.08], [1.92, 13.46, 15.08], [-1.92, 5.77, 15.08], [1.92, 9.61, 15.08], [0.0, 7.69, 17.79], [3.85, 7.69, 17.8], [0.0, 11.54, 17.8], [3.85, 11.54, 17.8], [3.85, 11.54, 20.52], [1.93, 13.46, 20.52], [5.77, 9.62, 20.52], [1.93, 9.62, 20.52], [-1.93, 5.77, 20.52], [3.84, 11.54, 23.24], [-0.0, 11.53, 23.15], [3.82, 7.68, 23.2], [0.0, 7.68, 23.31], [-0.02, 7.69, 25.96], [5.74, 9.59, 25.84], [-5.78, 5.82, 25.87], [-1.95, 5.8, 25.91], [1.92, 9.57, 25.93], [7.48, 7.69, 29.18], [0.01, 11.59, 28.13], [4.21, 8.58, 41.18], [5.99, 7.4, 39.95], [4.22, 8.58, 38.39], [5.99, 7.4, 36.96], [4.25, 8.58, 35.51], [6.05, 7.39, 33.96], [4.28, 8.66, 32.74], [5.82, 7.43, 31.08], [-1.11, 4.44, 41.18], [0.66, 3.26, 39.95], [-1.11, 4.44, 38.39], [0.66, 3.26, 36.96], [-1.1, 4.48, 35.51], [0.66, 3.3, 34.04], [-1.07, 4.46, 32.57], [0.87, 3.46, 31.2], [3.62, 11.54, 41.18], [-2.29, 2.66, 39.95], [3.62, 11.54, 38.39], [-2.29, 2.66, 36.96], [3.62, 11.55, 35.52], [-2.23, 2.69, 34.05], [3.63, 11.51, 32.83], [-2.53, 2.81, 31.16], [1.26, 7.99, 41.18], [3.03, 6.81, 39.95], [1.26, 7.99, 38.39], [3.03, 6.81, 36.96], [1.26, 7.97, 35.51], [3.06, 6.84, 34.0], [1.26, 8.04, 32.49], [3.32, 7.14, 31.13], [-1.7, 7.4, 41.18], [0.07, 6.21, 39.95], [-1.7, 7.4, 38.39], [0.07, 6.21, 36.96], [-1.7, 7.4, 35.5], [0.08, 6.25, 33.98], [-1.79, 7.39, 32.43], [0.07, 6.22, 31.13], [-4.66, 6.81, 41.18], [-2.89, 5.62, 39.95], [-4.66, 6.81, 38.39], [-2.89, 5.62, 36.96], [-4.68, 6.79, 35.5], [-2.86, 5.65, 34.01], [-4.68, 6.76, 32.59], [-3.06, 5.28, 31.12], [0.07, 13.91, 41.18], [1.85, 12.72, 39.95], [0.07, 13.91, 38.39], [1.85, 12.72, 36.96], [0.06, 13.89, 35.5], [1.81, 12.72, 34.01], [0.09, 13.81, 32.37], [2.17, 12.5, 31.12], [0.66, 10.95, 41.18], [2.44, 9.76, 39.95], [0.67, 10.95, 38.39], [2.44, 9.76, 36.96], [0.64, 10.94, 35.5], [2.42, 9.74, 34.06], [0.69, 10.91, 32.57], [2.7, 9.88, 31.16], [-2.29, 10.36, 41.18], [-0.52, 9.17, 39.95], [-2.29, 10.36, 38.39], [-0.52, 9.17, 36.96], [-2.29, 10.35, 35.5], [-0.51, 9.13, 34.0], [-2.35, 10.25, 32.72], [-0.61, 9.28, 31.11], [-5.25, 9.77, 41.18], [-3.48, 8.58, 39.95], [-5.25, 9.77, 38.39], [-3.48, 8.58, 36.96], [-5.27, 9.75, 35.5], [-3.51, 8.54, 34.02], [-5.34, 9.81, 32.73], [-3.83, 8.76, 31.15], [-0.52, 1.48, 41.18], [-6.44, 7.99, 39.95], [-0.52, 1.48, 38.39], [-6.44, 7.99, 36.96], [-0.5, 1.47, 35.49], [-6.48, 7.95, 33.97], [-0.5, 1.56, 32.45], [-6.26, 8.06, 31.08], [4.81, 5.63, 41.18], [-1.11, 12.13, 39.95], [4.81, 5.62, 38.39], [-1.11, 12.13, 36.96], [4.83, 5.64, 35.48], [-1.11, 12.12, 33.98], [4.8, 5.59, 32.56], [-1.32, 11.79, 31.16], [1.85, 5.03, 41.18], [3.62, 3.85, 39.95], [1.85, 5.03, 38.39], [3.62, 3.85, 36.96], [1.85, 5.06, 35.49], [3.62, 3.87, 34.04], [1.97, 5.18, 32.51], [-4.01, 11.28, 31.15]], "relaxed_positions_A": [[-3.85, 7.69, 7.26], [3.85, 3.85, 6.82], [-3.84, 11.54, 9.57], [1.93, 5.76, 9.63], [-1.93, 9.61, 9.62], [-5.76, 9.62, 9.63], [-1.92, 13.46, 9.62], [-3.84, 11.54, 12.27], [0.01, 3.84, 12.32], [-3.84, 7.69, 12.37], [0.0, 15.38, 12.36], [0.0, 0.0, 15.08], [-1.92, 9.61, 15.08], [1.92, 5.77, 15.08], [-1.92, 13.46, 15.08], [1.92, 1.92, 15.08], [-7.69, 7.69, 17.79], [-3.85, 7.69, 17.8], [0.0, 3.85, 17.8], [3.85, 3.85, 17.8], [3.85, 3.85, 20.52], [1.93, 5.77, 20.52], [-1.93, 9.62, 20.52], [-5.77, 9.62, 20.52], [-1.93, 13.46, 20.52], [3.84, 3.85, 23.24], [0.01, 3.87, 23.2], [-3.81, 7.69, 23.23], [0.01, 0.0, 23.17], [7.69, 7.7, 25.91], [-1.93, 9.59, 25.96], [1.92, 5.79, 26.04], [5.75, 5.82, 25.88], [1.93, 1.89, 25.91], [-0.37, 7.65, 29.2], [-0.05, 3.73, 28.18], [3.85, 7.69, 7.26], [-3.85, 3.85, 6.82], [-3.84, 3.85, 9.57], [-5.76, 5.76, 9.63], [5.76, 9.61, 9.62], [1.93, 9.62, 9.63], [-1.92, 5.76, 9.62], [-3.84, 3.85, 12.27], [0.01, 11.53, 12.32], [3.85, 7.69, 12.37], [0.0, 7.69, 12.36], [0.0, 7.69, 15.08], [-1.92, 1.92, 15.08], [1.92, 13.46, 15.08], [-1.92, 5.77, 15.08], [1.92, 9.61, 15.08], [0.0, 7.69, 17.79], [3.85, 7.69, 17.8], [0.0, 11.54, 17.8], [3.85, 11.54, 17.8], [3.85, 11.54, 20.52], [1.93, 13.46, 20.52], [5.77, 9.62, 20.52], [1.93, 9.62, 20.52], [-1.93, 5.77, 20.52], [3.84, 11.54, 23.24], [0.0, 11.51, 23.2], [3.81, 7.69, 23.23], [0.01, 7.68, 23.21], [-0.01, 7.68, 26.01], [5.75, 9.59, 25.86], [-5.76, 5.82, 25.9], [-1.92, 5.78, 25.96], [1.93, 9.58, 25.99], [7.51, 7.75, 29.18], [-0.01, 11.62, 28.13], [4.22, 8.59, 41.17], [5.99, 7.4, 39.93], [4.22, 8.58, 38.37], [5.99, 7.4, 36.94], [4.25, 8.57, 35.51], [6.07, 7.4, 33.94], [4.24, 8.63, 32.73], [5.8, 7.5, 31.1], [-1.11, 4.44, 41.17], [0.67, 3.26, 39.93], [-1.11, 4.44, 38.37], [0.67, 3.26, 36.94], [-1.09, 4.47, 35.5], [0.66, 3.31, 34.01], [-1.14, 4.44, 32.59], [0.81, 3.48, 31.22], [3.63, 11.54, 41.17], [-2.29, 2.67, 39.93], [3.63, 11.54, 38.37], [-2.29, 2.67, 36.94], [3.62, 11.55, 35.52], [-2.24, 2.67, 34.06], [3.65, 11.52, 32.81], [-2.53, 2.71, 31.18], [1.26, 7.99, 41.17], [3.04, 6.81, 39.93], [1.26, 7.99, 38.37], [3.04, 6.81, 36.94], [1.25, 7.97, 35.5], [3.05, 6.84, 34.02], [1.28, 8.02, 32.46], [3.27, 7.02, 31.13], [-1.7, 7.4, 41.17], [0.08, 6.22, 39.93], [-1.7, 7.4, 38.37], [0.08, 6.22, 36.94], [-1.69, 7.4, 35.49], [0.07, 6.25, 33.94], [-1.78, 7.37, 32.44], [0.12, 6.08, 31.14], [-4.66, 6.81, 41.17], [-2.88, 5.62, 39.93], [-4.66, 6.81, 38.37], [-2.88, 5.62, 36.94], [-4.69, 6.8, 35.49], [-2.88, 5.65, 34.02], [-4.66, 6.77, 32.57], [-3.03, 5.32, 31.13], [0.08, 13.91, 41.17], [1.85, 12.72, 39.93], [0.08, 13.91, 38.37], [1.85, 12.72, 36.94], [0.07, 13.9, 35.49], [1.81, 12.72, 33.99], [0.08, 13.84, 32.34], [2.13, 12.47, 31.14], [0.67, 10.95, 41.17], [2.44, 9.77, 39.93], [0.67, 10.95, 38.37], [2.44, 9.77, 36.94], [0.64, 10.94, 35.49], [2.43, 9.74, 34.06], [0.69, 10.9, 32.6], [2.67, 9.9, 31.18], [-2.29, 10.36, 41.17], [-0.51, 9.17, 39.93], [-2.29, 10.36, 38.37], [-0.51, 9.17, 36.94], [-2.27, 10.34, 35.5], [-0.5, 9.11, 33.98], [-2.34, 10.25, 32.75], [-0.67, 9.31, 31.12], [-5.25, 9.77, 41.17], [-3.47, 8.58, 39.93], [-5.25, 9.77, 38.37], [-3.47, 8.58, 36.94], [-5.28, 9.75, 35.49], [-3.51, 8.54, 34.03], [-5.31, 9.84, 32.72], [-3.75, 8.81, 31.15], [-0.51, 1.48, 41.17], [-6.43, 7.99, 39.93], [-0.51, 1.48, 38.37], [-6.43, 7.99, 36.94], [-0.48, 1.47, 35.49], [-6.48, 7.95, 33.93], [-0.5, 1.55, 32.47], [-6.22, 8.12, 31.09], [4.81, 5.63, 41.17], [-1.11, 12.13, 39.93], [4.81, 5.62, 38.37], [-1.11, 12.13, 36.94], [4.84, 5.65, 35.49], [-1.1, 12.13, 33.97], [4.81, 5.62, 32.59], [-1.32, 11.81, 31.2], [1.85, 5.04, 41.17], [3.63, 3.85, 39.93], [1.85, 5.03, 38.37], [3.63, 3.85, 36.94], [1.84, 5.06, 35.49], [3.63, 3.87, 34.07], [2.01, 5.14, 32.56], [-3.95, 11.35, 31.18]], "largest_force_eV_per_A": 0.076}, "notes_on_the_results": {"warnings": ["Cs₂TeBr₆'s bare levels, and so the dipole, are those of its partly filled plane, and may be far from a real surface's. So may the line-up, where the crystals hardly bond."]}, "run_times": ["structure search with the learned potential PET-MAD and D3 (176 atoms): 320 s on 16 vCPUs (AMD EPYC).", "r²SCAN+rVV10 potentials and edges of a bulk crystal in our DFT code (9 atoms): 5 s on 16 vCPUs (AMD EPYC).", "HSE06 band edges of a bulk crystal in our DFT code (9 atoms): 14 s on 16 vCPUs (AMD EPYC).", "r²SCAN+rVV10 relaxation of a slab in our DFT code, 5 runs (72 to 176 atoms): 47 to 1,886 s each on 16 vCPUs (Intel Xeon).", "r²SCAN+rVV10 single point of a slab in our DFT code, 2 runs (176 atoms): 341 to 349 s each on 60 vCPUs (Intel Xeon).", "r²SCAN+rVV10 single point of a slab in our DFT code, 3 runs (72 to 104 atoms): 76 to 225 s each on 16 vCPUs (Intel Xeon)."]}